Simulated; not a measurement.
{"formula": "Y5O4(TeO3)2Cl3", "space_group": "C2/m", "property": "Bader charges", "method": {"name": "r²SCAN, with Bader's analysis of the density", "program": "our DFT code", "known_error": "In our tests on over 100 crystals, our DFT code's and VASP's mean charges of an element differed by 0.01 e in the median, and by about 0.3 e at most, in perchlorates, where our DFT code's match a calculation with all the electrons."}, "notes": ["Sites are numbered by element in the order of the structure's list, and are given only where an element's atoms differ by 0.05 e or more.", "A Bader charge is not an oxidation state: in a salt it's usually smaller, and in an alloy it also counts how the atoms share the space.", "Our own script averages the atoms' charges, and gives any maximum of the density on a bond between two like atoms of a non-metal or metalloid to those atoms.", "The values leave out spin–orbit coupling.", "The remaining notes are on the crystal's structure and ground state.", "The gap in r²SCAN is typically 20 to 30% too narrow, by our tests."], "values": {"mean_charges_e": {"Y": 2.26, "Te": 2.38, "Cl": -0.78, "O": -1.37}, "charges_of_unlike_sites_e": {"O1": -1.29, "O2": -1.35, "O3": -1.43}, "mean_basin_volumes_Å3": {"Y": 12.8, "Te": 18.4, "Cl": 30.1, "O": 14.4}}, "structure": {"cell": {"a": 12.105, "b": 5.534, "c": 10.001, "beta": 90.47}, "sites": [["Y", "2a", 0, 0, 0], ["Y", "4i", 0.2888, 0, 0.9], ["Y", "4i", 0.4049, 0, 0.2237], ["Te", "4i", 0.0907, 0, 0.3305], ["Cl", "2d", 0, 0.5, 0.5], ["Cl", "4i", 0.1629, 0, 0.657], ["O", "4i", 0.238, 0, 0.293], ["O", "8j", 0.0587, 0.2447, 0.2013], ["O", "8j", 0.1439, 0.2533, 0.9426]], "relaxed_in": "r²SCAN", "starting_structure": "a guess, made by putting other elements into another crystal's structure, and relaxing or resizing it with learned potentials"}, "ground_state": {"method": "r²SCAN", "program": "our DFT code", "energy_above_hull_meV_per_atom": 0, "magnetic_order": "none"}, "run_times": {"this_property": ["Our DFT code, r²SCAN single point with Bader charges (20 atoms, 108 k-points): 14 s on 16 vCPUs (Intel Xeon)."]}}